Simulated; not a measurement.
{"formula": "SrLaIn2", "space_group": "P2_1/m", "property": "plasma frequency and Fermi velocity", "method": {"name": "r²SCAN", "program": "The DFT code and BoltzTraP2 26.3.1", "known_error": "In our tests on 28 metals, its plasma frequencies missed the measured ones by 13% in the median and were mostly too high, most of all in the magnets Fe and FeSn, at 1.7 and 2.6 times the measured."}, "notes": ["BoltzTraP2 interpolated the bands from 220 irreducible k-points. The sums over the Fermi surface are at 300 K, without spin–orbit coupling. The plasma frequency is Drude's, unscreened. All electrons are taken to have one mean free path λ, which isn't calculated. Correlations that make electrons heavier are left out."], "caution": "The crystal's structure or ground state is in some doubt; see the notes after the results.", "values": {"plasma_frequency_eV": 2.01, "rms_fermi_velocity_1e5_m_per_s": 3.31, "resistivity_times_mean_free_path_1e-16_ohm_m2": 43.3, "lowest_plasma_frequency_eV": 1.13, "highest_plasma_frequency_eV": 2.6, "resistivity_times_mean_free_path_along_best_axis_1e-16_ohm_m2": 29.6, "resistivity_times_mean_free_path_along_worst_axis_1e-16_ohm_m2": 104}, "structure": {"cell": {"a": 6.626, "b": 4.746, "c": 9.447, "beta": 110.75}, "sites": [["Sr", "2e", 0.2216, 0.25, 0.4326], ["La", "2e", 0.2187, 0.25, 0.9268], ["In", "2e", 0.6548, 0.25, 0.8046], ["In", "2e", 0.6404, 0.25, 0.2664]], "relaxed_in": "r²SCAN", "starting_structure": "a guess, made by putting other elements into another crystal's structure, and relaxing or resizing it with learned potentials"}, "ground_state": {"method": "r²SCAN", "program": "dft", "energy_above_hull_meV_per_atom": 7, "magnetic_order": "none"}, "notes_on_the_results": {"notes": ["The plasma frequency is 2.60 eV at 4° from c, 2.02 along b and 1.13 at 4° from the normal to the bc plane, with a root mean square of 2.01. On their own k-mesh, these sums have 0.49 states per eV and atom at the Fermi level.", "The resistivity times λ is 29.6 × 10⁻¹⁶ Ω m² at 5° from c, 38.7 along b and 104 at 5° from the normal to the bc plane, with a harmonic mean of 43.3.", "The remaining notes are on the crystal's structure and ground state.", "Learned potentials relaxed some other structures of this formula and put them higher, and DFT didn't calculate them, so one may still be lower."]}, "run_times": {"this_property": ["r²SCAN single point with band energies, 3 runs (8 atoms, 180 k-points): from 9 s (bands at 84 k-points) to 15 s (bands at 320 k-points) on 16 vCPUs (AMD EPYC), summing to 35 s.", "BoltzTraP2, band interpolation and Boltzmann transport, 2 runs (8 atoms, 6 bands): 2 s (84 irreducible k-points) and 3 s (220 irreducible k-points) on 4 vCPUs (AMD EPYC).", "Together these used 9.7 vCPU-minutes."]}}